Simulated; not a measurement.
{"subject": "Diffusion of the Ru interstitial along the Σ3 (111)[1-10] symmetric tilt boundary of RuAl (CsCl type)", "series": ["Interstitials diffusing along the Σ3 (111)[1-10] symmetric tilt boundary of RuAl (CsCl type), in which the moving element changes", "Diffusion of the Ru interstitial along grain boundaries of RuAl (CsCl type), in which the boundary changes"], "method": "Plane-wave PAW r²SCAN, at a cutoff of 450 eV, with no spin–orbit coupling, zero-point energy, tunnelling or entropy. The periodic cell has 112 sites and one defect, 8.4 Å from its images. Its size is fixed, as are the atoms at its second boundary, 12.5 Å away. The perfect crystal's cell has 128 sites, and meshes that are about as dense. A learned potential proposed the defect's forms and the hops between them, some of several atoms at once, within about 4.5 Å of the boundary. An optimiser of ours then relaxed on r²SCAN's forces the forms that might be lowest, and the forms and saddles of the lowest routes, aiming at 0.03 eV/Å, on 6 k-points and with a Gaussian smearing of 0.25 eV. Those runs had no spin. Each relaxed hop was traced from end to end, in steps that move no atom by more than about 1 Å, so a short one may have no points but its ends and its top. No frequencies were calculated. Each energy is a single point on 39 k-points, with a search for lower electronic states, extrapolated from a smearing of 0.15 eV. There the program solves a few k-points and interpolates to the rest, and the search's trials take a coarser mesh. The other methods are such single points on r²SCAN's deciding structures, on 39 k-points, scaled to their own volume of RuAl: PBEsol (360 eV, lengths × 0.9975) and RPBE (360 eV, lengths × 1.0131). Lengths, charges and moments are r²SCAN's. A route is a chain of hops that carries the defect on without end, at least partly along the named direction, and its migration barrier is its highest point over that defect's lowest form. Forms with Ru on the other element's site, beside an extra atom of that, were sought too, and a barrier counts from one if it's lowest. Hops to them weren't sought systematically, though any that turned up count, and that atom wasn't followed away. The clean boundary has the crystal's composition, and a strongly bound defect may mean that a real one doesn't. Each migration barrier counts from the lowest state in its own cell, so where the boundary binds the mover it can have a higher one than the crystal and still carry more.", "known_errors": "In random cases without a gap, a second search, twice as hard and on another potential, changed the easiest direction's value by 0.03 eV on average (2% of the mean value), and by over 0.1 eV in 4 of 32, and the other direction's by 0.02 eV on average (1% of the mean value), and by over 0.1 eV in 3 of 32. In tests, mostly of metals' grain boundaries, a new search in a cell of about twice the area changed the easiest direction's value by 0.15 eV on average (8% of the mean value), and by over 0.1 eV in 7 of 12, and the other direction's by 0.13 eV on average (6% of the mean value), and by over 0.1 eV in 3 of 11. One ordered boundary or interface at 0 K isn't a real one, which is more disordered and has many routes.", "lab_check": "Too few measurements could be compared to pass or fail our migration barriers in conducting compounds. The mean error of r²SCAN was 1.56 eV for 3 loosely measured activation energies of guests in films of TiN (205% of their size, with all of ours too high). Such measurements disagree widely, and a film may have open gaps between its grains.", "clean_boundary": {"method": "r²SCAN", "crystal": "CsCl type", "sigma": 3, "disorientation_deg": 60.0, "energy_J_m2": 1.557, "excess_volume_A": 0.43, "roomiest_hole_radius_A": 2.08, "roomiest_hole_radius_in_the_bulk_A": 1.67, "repeat_in_coincidence_cells": 1, "found_by": "A search of 1,140 trials on interatomic potentials, ranked by the learned PET-MAD, varied the grains' slide, the boundary's number of atoms and its repeat, at the crystal's composition. r²SCAN relaxed the lowest candidates, and this is the lowest of those that ended soundly, or the simplest that ties with it."}, "in_the_perfect_crystal": [{"defect": "the Ru interstitial", "searched": {"PET-MAD": {"starts": 88, "forms": 2, "paths": 24}, "r²SCAN": {"forms": 2, "paths": 1}}, "forms": [{"form": "A", "atoms_between_sites": ["Ru", "Ru"], "Ru_atom_farthest_off_a_site": {"neighbours_A": {"Ru": [2.31, 2.36], "Al": [2.44, 2.44, 2.44, 2.44]}, "next_atom_beyond_those_A": 3.05, "Voronoi_volume_A3": 13.1, "from_the_nearest_Ru_site_A": 1.16, "Bader_charge_e": -1.37}, "host_atoms_well_off_their_sites": 2, "over_the_lowest_form_eV": {"r²SCAN": 0.0}}], "main_hops": [{"hop": 1, "between_forms": ["A", "A"], "atoms_that_move_A": [["Ru", 1.3], ["Ru", 1.3], ["Ru", 1.16], ["Ru", 1.16], ["Ru", 1.06]], "Ru_at_the_top": {"neighbours_A": {"Ru": [2.34, 2.37], "Al": [2.47, 2.47, 2.47, 2.47]}, "next_atom_beyond_those_A": 3.0, "Voronoi_volume_A3": 13.3, "Bader_charge_e": -1.35}, "top_over_its_two_ends_eV": {"r²SCAN": [0.07, 0.07]}, "top_over_the_lowest_form_eV": {"r²SCAN": 0.07}}], "lowest_route_in_any_direction": {"hops_in_a_repeat": 1, "repeat_A": 5.97, "highest_hop": 1, "migration_barrier_eV": {"r²SCAN": 0.07, "PBEsol": 0.07, "RPBE": 0.06}}}], "at_the_boundary": [{"defect": "the Ru interstitial", "searched": {"PET-MAD": {"starts": 170, "forms": 11, "paths": 136}, "r²SCAN": {"forms": 8, "paths": 3, "further_tops_looked_at": 2}}, "forms": [{"form": "A", "atoms_between_sites": ["Ru"], "Ru_atom_farthest_off_a_site": {"height_A": 0.0, "neighbours_A": {"Al": [2.34, 2.34, 2.59, 2.59, 2.59], "Ru": [2.68, 2.68, 2.68, 2.68, 2.68, 2.68]}, "next_atom_beyond_those_A": 3.68, "Voronoi_volume_A3": 12.5, "from_the_nearest_Ru_site_A": 2.69, "Bader_charge_e": -1.53}, "host_atoms_well_off_their_sites": 1, "over_the_lowest_form_eV": {"r²SCAN": 0.0}}, {"form": "B", "antisites": ["Al on Ru", "Ru on Al"], "atoms_between_sites": ["Ru"], "Ru_atom_farthest_off_a_site": {"height_A": 0.13, "neighbours_A": {"Al": [2.29, 2.38, 2.53, 2.53, 2.56, 2.59], "Ru": [2.78, 2.79, 2.79, 2.82, 2.82]}, "next_atom_beyond_those_A": 3.39, "Voronoi_volume_A3": 12.7, "from_the_nearest_Ru_site_A": 2.53, "Bader_charge_e": -2.21}, "host_atoms_well_off_their_sites": 3, "over_the_lowest_form_eV": {"r²SCAN": 0.08}}, {"form": "C", "antisites": ["Ru on Al"], "atoms_between_sites": ["Al"], "Ru_atom_farthest_off_a_site": {"height_A": 0.0, "neighbours_A": {"Ru": [2.53, 2.53, 2.7, 2.7, 2.71, 2.71, 2.8, 2.8], "Al": [2.59, 3.1, 3.1, 3.1, 3.1]}, "next_atom_beyond_those_A": 3.52, "Voronoi_volume_A3": 15.2, "from_the_nearest_Ru_site_A": 2.57}, "host_atoms_well_off_their_sites": 2, "over_the_lowest_form_eV": {"r²SCAN": 0.72}}, {"form": "D", "atoms_between_sites": ["Ru", "Ru", "Ru"], "Ru_atom_farthest_off_a_site": {"height_A": 0.0, "neighbours_A": {"Al": [2.4, 2.4, 2.52, 2.52], "Ru": [2.68, 2.68]}, "next_atom_beyond_those_A": 3.2, "Voronoi_volume_A3": 16.0, "from_the_nearest_Ru_site_A": 1.93, "Bader_charge_e": -1.28, "moment_muB": 0.62}, "host_atoms_well_off_their_sites": 3, "over_the_lowest_form_eV": {"r²SCAN": 0.97}}, {"form": "E", "atoms_between_sites": ["Ru", "Ru"], "Ru_atom_farthest_off_a_site": {"height_A": 0.04, "neighbours_A": {"Al": [2.33, 2.37, 2.57, 2.61, 2.67], "Ru": [2.43, 2.72, 2.73, 2.8, 2.8]}, "next_atom_beyond_those_A": 3.5, "Voronoi_volume_A3": 13.7, "from_the_nearest_Ru_site_A": 2.51, "Bader_charge_e": -1.52}, "host_atoms_well_off_their_sites": 2, "over_the_lowest_form_eV": {"r²SCAN": 1.32}}, {"form": "F", "antisites": ["Ru on Al"], "atoms_between_sites": ["Al"], "Ru_atom_farthest_off_a_site": {"height_A": 2.45, "neighbours_A": {"Ru": [2.33, 2.48, 2.49, 2.49, 2.68, 2.68, 2.69], "Al": [2.39, 2.81, 2.82, 2.82]}, "next_atom_beyond_those_A": 3.61, "Voronoi_volume_A3": 12.5, "from_the_nearest_Ru_site_A": 2.03, "moment_muB": 0.8}, "host_atoms_well_off_their_sites": 2, "over_the_lowest_form_eV": {"r²SCAN": 1.38}}, {"form": "G", "atoms_between_sites": ["Ru", "Ru"], "Ru_atom_farthest_off_a_site": {"height_A": 0.04, "neighbours_A": {"Al": [2.35, 2.37, 2.59, 2.6, 2.6], "Ru": [2.64, 2.65, 2.68, 2.68, 2.74, 2.75]}, "next_atom_beyond_those_A": 3.58, "Voronoi_volume_A3": 12.7, "from_the_nearest_Ru_site_A": 2.64, "Bader_charge_e": -1.59}, "host_atoms_well_off_their_sites": 2, "over_the_lowest_form_eV": {"r²SCAN": 1.63}}], "main_hops": [{"hop": 1, "between_forms": ["E", "D"], "atoms_that_move_A": [["Ru", 1.87]], "Ru_at_the_top": {"height_A": 0.45, "neighbours_A": {"Ru": [2.44, 2.44], "Al": [2.52, 2.65, 2.65, 2.8]}, "next_atom_beyond_those_A": 3.18, "Voronoi_volume_A3": 16.9, "Bader_charge_e": -1.03}, "top_over_its_two_ends_eV": {"r²SCAN": [0.55, 0.89]}, "top_over_the_lowest_form_eV": {"r²SCAN": 1.86}}, {"hop": 2, "between_forms": ["A", "E"], "atoms_that_move_A": [["Ru", 2.54]], "Ru_at_the_top": {"height_A": 0.61, "neighbours_A": {"Al": [2.3, 2.5, 2.55, 2.81], "Ru": [2.38, 2.75]}, "next_atom_beyond_those_A": 2.93, "Voronoi_volume_A3": 15.7, "Bader_charge_e": -1.25}, "top_over_its_two_ends_eV": {"r²SCAN": [2.02, 0.7]}, "top_over_the_lowest_form_eV": {"r²SCAN": 2.02}}], "lowest_route_along_[1-10]": {"hops_in_a_repeat": 2, "repeat_A": {"[1-10]": 4.22, "[11-2]": 0.0}, "highest_hop": 2, "migration_barrier_eV": {"r²SCAN": 2.02, "PBEsol": 2.08, "RPBE": 1.88}}, "lowest_route_along_[11-2]": {"hops_in_a_repeat": 4, "repeat_A": {"[1-10]": 2.11, "[11-2]": 3.65}, "highest_hop": 2, "migration_barrier_eV": {"r²SCAN": 2.02, "PBEsol": 2.08, "RPBE": 1.88}}}], "result": {"in the perfect crystal": {"migration_barrier_eV": {"r²SCAN": 0.07, "PBEsol": 0.07, "RPBE": 0.06}}, "along [1-10]": {"migration_barrier_eV": {"r²SCAN": 2.02, "PBEsol": 2.08, "RPBE": 1.88}}, "along [11-2]": {"migration_barrier_eV": {"r²SCAN": 2.02, "PBEsol": 2.08, "RPBE": 1.88}}, "segregation_energy_eV_negative_if_bound": {"r²SCAN": -3.92, "PBEsol": -4.44, "RPBE": -3.92}, "easiest_top_over_the_lowest_state_in_the_perfect_crystal_eV": {"r²SCAN": -1.91, "PBEsol": -2.36, "RPBE": -2.03}, "easiest_direction_less_the_perfect_crystal_eV": {"r²SCAN": 1.94, "PBEsol": 2.01, "RPBE": 1.82}, "agreement": "The methods agree on the sign. In r²SCAN, PBEsol and RPBE the migration barrier is higher along the boundary. They span 0.19 eV, or 9% of the largest.", "with_the_segregation_energy_counted": {"about": "That difference plus the segregation energy is the change in the activation energy of the flux that this defect carries, while it's dilute and in equilibrium with the perfect crystal. A strongly bound one soon fills its sites, and then gains less. Another defect may carry more.", "easiest_direction_less_the_perfect_crystal_eV": {"r²SCAN": -1.98, "PBEsol": -2.43, "RPBE": -2.1}, "agreement": "The methods agree on the sign. In r²SCAN, PBEsol and RPBE that flux has a lower activation energy along the boundary. They span 0.45 eV, or 19% of the largest."}, "log10_rates": {"about": "The common logarithm of (kT/h) exp(−E/kT), per second, with that migration barrier as E. The prefactor is assumed, and entropies and correlation are left out, so it may be off by a few powers of ten. It's for a defect that is already there.", "at_100_C": {"easiest direction": {"r²SCAN": -14.4, "PBEsol": -15.2, "RPBE": -12.5, "spread": 2.7}, "perfect crystal": {"r²SCAN": 11.9, "PBEsol": 11.9, "RPBE": 12.1, "spread": 0.2}}, "at_400_C": {"easiest direction": {"r²SCAN": -2.0, "PBEsol": -2.4, "RPBE": -0.9, "spread": 1.5}, "perfect crystal": {"r²SCAN": 12.6, "PBEsol": 12.6, "RPBE": 12.7, "spread": 0.1}}}}, "structures": {"of": "the Ru interstitial, at the boundary, relaxed in r²SCAN", "cell_A": [[8.4373, 0.0, 0.0], [4.2186, 7.3069, 0.0], [0.0, 0.0, 24.9677]], "boundary_at_z_A": 12.48, "symbols": "Al Al Al Al Al Al Al Al Al Al Al Al Ru Ru Ru Ru Ru Ru Ru Ru Al Al Al Al Al Al Al Al Al Al Al Al Al Al Al Al Al Al Al Al Al Al Al Al Al Al Al Al Al Al Al Al Al Al Al Al Al Al Al Al Al Al Al Al Ru Ru Ru Ru Ru Ru Ru Ru Ru Ru Ru Ru Ru Ru Ru Ru Ru Ru Ru Ru Ru Ru Ru Ru Ru Ru Ru Ru Ru Ru Ru Ru Ru Ru Ru Ru Ru Ru Ru Ru Ru Ru Ru Ru Ru Ru Ru Ru Ru", "lowest_form_A": [[4.22, 1.22, 0.0], [2.11, 2.44, 1.96], [2.11, 2.44, 23.01], [6.33, 4.87, 0.0], [4.22, 6.09, 1.96], [4.22, 6.09, 23.01], [8.44, 1.22, 0.0], [6.33, 2.44, 1.96], [6.33, 2.44, 23.01], [10.55, 4.87, 0.0], [8.44, 6.09, 1.96], [8.44, 6.09, 23.01], [2.11, 0.0, 1.16], [2.11, 0.0, 23.81], [4.22, 3.65, 1.16], [4.22, 3.65, 23.81], [6.33, 0.0, 1.16], [6.33, 0.0, 23.81], [8.44, 3.65, 1.16], [8.44, 3.65, 23.81], [2.11, -0.0, 3.73], [4.22, 1.22, 5.26], [2.09, 2.45, 7.08], [2.11, 0.0, 8.71], [4.22, 1.22, 10.14], [1.98, 2.52, 12.48], [4.22, 1.22, 14.83], [2.11, 0.0, 16.26], [2.09, 2.45, 17.89], [4.22, 1.22, 19.71], [2.11, -0.0, 21.24], [4.22, 3.66, 3.73], [6.33, 4.87, 5.33], [4.22, 6.09, 7.08], [4.22, 3.66, 8.71], [6.31, 4.88, 10.49], [4.22, 6.09, 12.48], [6.31, 4.88, 14.47], [4.22, 3.66, 16.26], [4.22, 6.09, 17.88], [6.32, 4.87, 19.64], [4.22, 3.66, 21.24], [6.33, -0.0, 3.73], [8.44, 1.21, 5.33], [6.35, 2.45, 7.08], [6.33, 0.0, 8.7], [8.44, 1.2, 10.5], [6.46, 2.52, 12.48], [8.43, 1.2, 14.47], [6.33, 0.0, 16.26], [6.35, 2.45, 17.89], [8.44, 1.21, 19.64], [6.33, -0.0, 21.24], [8.44, 3.65, 3.72], [10.55, 4.87, 5.33], [8.44, 6.07, 7.08], [8.44, 3.66, 8.69], [10.57, 4.88, 10.5], [8.44, 5.94, 12.48], [10.56, 4.88, 14.47], [8.44, 3.66, 16.28], [8.44, 6.07, 17.89], [10.55, 4.87, 19.64], [8.44, 3.65, 21.24], [4.22, 1.22, 2.6], [2.1, 2.44, 4.47], [2.11, 0.0, 6.21], [4.22, 1.22, 7.8], [2.08, 2.46, 9.76], [4.22, 1.22, 12.48], [2.13, 0.02, 13.67], [2.08, 2.46, 15.21], [4.22, 1.22, 17.16], [2.11, 0.0, 18.76], [2.1, 2.44, 20.5], [4.22, 1.22, 22.37], [6.33, 4.87, 2.61], [4.22, 6.09, 4.47], [4.22, 3.66, 6.21], [6.32, 4.88, 7.94], [4.22, 6.09, 9.82], [4.22, 3.62, 11.3], [4.22, 3.62, 13.66], [4.22, 6.09, 15.15], [6.32, 4.88, 17.02], [4.22, 3.66, 18.76], [4.22, 6.09, 20.5], [6.33, 4.87, 22.36], [8.44, 1.22, 2.61], [6.33, 2.44, 4.47], [6.33, 0.0, 6.21], [8.44, 1.22, 7.94], [6.36, 2.46, 9.76], [6.3, 0.02, 11.3], [6.3, 0.02, 13.66], [6.36, 2.46, 15.21], [8.44, 1.21, 17.02], [6.33, 0.0, 18.76], [6.33, 2.44, 20.5], [8.44, 1.22, 22.36], [10.55, 4.87, 2.61], [8.44, 6.08, 4.47], [8.44, 3.65, 6.2], [10.55, 4.88, 7.94], [8.44, 6.05, 9.76], [8.44, 3.66, 11.28], [8.44, 3.66, 13.69], [8.44, 6.06, 15.21], [10.55, 4.88, 17.02], [8.44, 3.65, 18.77], [8.44, 6.08, 20.5], [10.55, 4.87, 22.36], [2.14, 0.02, 11.3]], "top_of_the_easiest_route_A": [[4.22, 1.22, 0.0], [2.11, 2.44, 1.96], [2.11, 2.44, 23.01], [6.33, 4.87, 0.0], [4.22, 6.09, 1.96], [4.22, 6.09, 23.01], [8.44, 1.22, 0.0], [6.33, 2.44, 1.96], [6.33, 2.44, 23.01], [10.55, 4.87, 0.0], [8.44, 6.09, 1.96], [8.44, 6.09, 23.01], [2.11, 0.0, 1.16], [2.11, 0.0, 23.81], [4.22, 3.65, 1.16], [4.22, 3.65, 23.81], [6.33, 0.0, 1.16], [6.33, 0.0, 23.81], [8.44, 3.65, 1.16], [8.44, 3.65, 23.81], [2.1, 0.04, 3.75], [4.22, 1.27, 5.25], [2.09, 2.56, 7.08], [2.07, 0.1, 8.88], [4.35, 1.35, 10.11], [2.1, 2.92, 12.48], [4.26, 1.12, 14.71], [2.12, -0.09, 16.29], [2.11, 2.36, 17.89], [4.23, 1.16, 19.68], [2.11, -0.04, 21.24], [4.21, 3.7, 3.72], [6.32, 4.94, 5.33], [4.2, 6.15, 7.08], [4.18, 3.77, 8.65], [6.34, 5.06, 10.55], [4.09, 5.92, 12.62], [6.3, 4.72, 14.52], [4.24, 3.54, 16.26], [4.23, 6.01, 17.9], [6.33, 4.81, 19.65], [4.22, 3.61, 21.24], [6.32, 0.04, 3.72], [8.43, 1.27, 5.26], [6.31, 2.54, 7.03], [6.31, 0.11, 8.68], [8.21, 1.42, 10.14], [6.29, 2.4, 12.46], [8.46, 1.06, 14.44], [6.34, -0.1, 16.27], [6.35, 2.37, 17.9], [8.45, 1.16, 19.65], [6.34, -0.04, 21.24], [8.43, 3.7, 3.72], [10.54, 4.93, 5.33], [8.43, 6.14, 7.08], [8.44, 3.78, 8.71], [10.52, 4.96, 10.48], [8.55, 5.9, 12.52], [10.59, 4.78, 14.54], [8.46, 3.55, 16.3], [8.45, 5.99, 17.9], [10.56, 4.81, 19.65], [8.44, 3.61, 21.25], [4.21, 1.23, 2.6], [2.1, 2.49, 4.46], [2.1, 0.08, 6.25], [4.18, 1.28, 7.8], [2.12, 2.51, 9.8], [3.81, 1.07, 12.32], [2.17, -0.21, 13.79], [2.1, 2.32, 15.23], [4.24, 1.12, 17.12], [2.12, -0.07, 18.77], [2.11, 2.39, 20.5], [4.22, 1.2, 22.37], [6.32, 4.89, 2.61], [4.21, 6.14, 4.46], [4.21, 3.73, 6.19], [6.32, 5.01, 7.96], [4.19, 6.19, 9.84], [4.25, 3.73, 11.24], [4.24, 3.51, 13.67], [4.22, 5.98, 15.24], [6.34, 4.78, 17.05], [4.23, 3.58, 18.76], [4.23, 6.04, 20.5], [6.33, 4.86, 22.36], [8.44, 1.23, 2.6], [6.32, 2.5, 4.45], [6.32, 0.07, 6.2], [8.44, 1.3, 7.81], [6.29, 2.67, 9.63], [6.38, 0.11, 11.3], [6.28, -0.07, 13.69], [6.39, 2.32, 15.23], [8.44, 1.13, 17.04], [6.34, -0.07, 18.77], [6.34, 2.39, 20.51], [8.44, 1.2, 22.36], [10.54, 4.89, 2.61], [8.43, 6.14, 4.46], [8.43, 3.73, 6.2], [10.53, 4.97, 7.96], [8.44, 6.2, 9.83], [8.39, 3.65, 11.32], [8.43, 3.53, 13.72], [8.46, 5.93, 15.22], [10.56, 4.78, 17.05], [8.45, 3.58, 18.78], [8.44, 6.04, 20.5], [10.55, 4.85, 22.36], [1.11, 0.71, 11.88]]}, "run_times": ["search for forms and paths on the learned potential PET-MAD (113 atoms): 924 s on 16 vCPUs (AMD EPYC).", "r²SCAN relaxations of forms, paths and saddles in the DFT code, 12 runs (113 to 129 atoms): 261 to 1,171 s each on 8 vCPUs (AMD EPYC, Intel Xeon).", "search for forms and paths on the learned potential PET-MAD, 7 runs (113 to 129 atoms): 2 to 758 s each on 8 vCPUs (AMD EPYC, Intel Xeon).", "r²SCAN single point, with a search for lower electronic states, in the DFT code, 7 runs (112 to 113 atoms): 464 to 1,140 s each on 8 vCPUs (AMD EPYC, Intel Xeon).", "r²SCAN single point, with a search for lower electronic states, in the DFT code, in which at least one calculation stopped for want of memory, 3 runs (113 atoms): 716 to 989 s each on 8 vCPUs (AMD EPYC, Intel Xeon).", "r²SCAN single point, with a search for lower electronic states, in the DFT code, 6 runs (113 to 129 atoms): 28 to 42 s each on one H200.", "PBEsol stresses of the perfect crystal, for its lattice, in the DFT code (2 atoms): 5 s on 16 vCPUs (AMD EPYC).", "PBEsol single point, with a search for lower electronic states, in the DFT code, 3 runs (112 to 113 atoms): 267 to 771 s each on 8 vCPUs (AMD EPYC, Intel Xeon).", "RPBE stresses of the perfect crystal, for its lattice, in the DFT code (2 atoms): 5 s on 16 vCPUs (AMD EPYC).", "RPBE single point, with a search for lower electronic states, in the DFT code, 3 runs (112 to 113 atoms): 218 to 888 s each on 8 vCPUs (AMD EPYC, Intel Xeon).", "PBEsol single point, with a search for lower electronic states, in the DFT code, 3 runs (128 to 129 atoms): 17 to 22 s each on one H200.", "RPBE single point, with a search for lower electronic states, in the DFT code, 3 runs (128 to 129 atoms): 17 to 18 s each on one H200."]}